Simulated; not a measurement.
{"property": "capture of carriers at a defect's level", "host": "crystalline InGaZnO₄, with Ga and Zn ordered in rows", "formula": "InGaZnO4", "space_group": "P2/m", "defect": "N on a site of O next to Sn on a site of Ga", "symbol": "N_O–Sn_Ga", "level": "(+2/+1)", "method": "Every value is calculated by DFT, and not measured, in a plane-wave PAW program. The cell has 168 sites, on r²SCAN's lattice. Each charge's start came from a search of many sites, shapes and spins in r²SCAN and HSE06, on an earlier build. HSE06 relaxed those starts. To find two states that a downhill path joins, one charge's structure is then given the other charge and relaxed. There is no spin–orbit coupling, dispersion term, vibrational entropy or narrowing of the gap by vibrations.", "no_result_in_HSE06": "When the lowest N_O–Sn_Ga(+2) was given an electron, a carrier stayed spread over the cell as it relaxed. When the lowest N_O–Sn_Ga(+1) was given a hole, it relaxed to a state 1.11 eV above the lowest N_O–Sn_Ga(+2). No two localised states with their level in the gap were obtained. So it has no curves, which doesn't show that the real defect lacks this level.", "run_times": ["HSE06 relaxation and search for lower electronic states in the DFT code, 4 runs (168 atoms): 25 to 95 s each on one H100."]}